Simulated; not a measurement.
{"material": "C2/m Al₂O₃(100) on I4₁/a BaMoO₄(001)", "family": "junctions of semiconductors and insulators", "design": {"substrate": "BaMoO4", "film": "Al2O3 C2/m", "fit": 1}, "method": "One abrupt interface between two stoichiometric slabs in vacuum, at 0 K, with the film strained to the substrate. Indices are on the axes of each space group's standard setting. Each crystal was relaxed beforehand in r²SCAN+rVV10 in VASP. The learned potential PET-MAD ranked its faces and endings, and with D3 chose the arrangement, and but for magnetic metals and some other magnets set the film's thinning and inner displacements and each slab's far face, which DFT holds as they are. r²SCAN+rVV10 in our DFT code (PAW, 480 eV, dipole correction) relaxed up to 6 Å on each side of the interface, and the same atoms of each slab alone, for up to three pairs of endings. The values are those of the pair with the highest work of separation less the cost of its two cuts, which is the potential's less what the bare slabs gain in DFT. Band edges are those of the unstrained bulk crystals in HSE06, plus any spin–orbit shift from r²SCAN in VASP, lined up by the atoms' potentials in each slab's middle, and followed to the interface along any field there.", "check_against_measurements": {"summary": "The valence offsets were compared with published measurements on 103 pairs, whatever face was measured, and the conduction offsets on 40, many of them derived from measured gaps. They were 0.91 and 0.93 eV off (root mean square). Half of the valence offsets were within 0.38 eV, but 19 missed by over 1 eV, and the worst by 3.9 eV. Sorted afterwards, those with a face that is said to be made neutral by a partly filled plane, or with a warning of a field, did no better than predicting no change, and those with a gap of over 6 eV were about 1.2 eV off. The work and the dipole are unchecked. About a fifth of the library was added after this comparison: most of its magnets, ordered alloys and semimetals, every crystal of over 24 atoms, and those with Pr, Nd or a noble gas.", "properties": {"valence offset": {"bar": "missed, with a mean error in a change of 0.92 eV, against a bar of 0.35 and 1.76 for predicting no change", "least_change_taken_as_resolved": "0.95 eV"}, "conduction offset": {"bar": "missed, with a mean error in a change of 0.70 eV, against a bar of 0.35 and 1.42 for predicting no change", "least_change_taken_as_resolved": "0.95 eV"}}}, "known_limit": "Our DFT code often warns that a k-mesh, which is shifted off Γ, lacks the crystal's symmetry. For 107 bulk crystals with that warning, the HSE06 gaps were within 0.1 eV of VASP's. Its effect on the slabs is untested.", "warnings": ["Nothing tests how far the two crystals would react in time, or whether this interface could be grown. Other faces, endings or oxygen contents can give very different values."], "substrate": {"formula": "BaMoO4", "space_group": "I4_1/a", "lattice_lengths_A": [5.588, 5.588, 12.626], "face": "(001)", "cells_in_the_ending": 1, "outer_planes_before_relaxing": "O₂, BaMo at 1.0 Å, O₂ at 2.0 Å", "on_the_relaxed_bare_face": "each element's outermost atom lies at a depth of 0.0 Å for O, 0.9 Å for Ba and 1.0 Å for Mo", "hse06_gap_eV": 5.52, "r2scan_rvv10_gap_without_spin_orbit_coupling_eV": 4.45, "spin_orbit_coupling_included": true, "bare_ionisation_energy_eV": 7.99, "bare_electron_affinity_eV": 2.47}, "film": {"formula": "Al2O3", "space_group": "C2/m", "lattice_lengths_A": [11.754, 2.903, 5.61], "face": "(100)", "cells_in_the_ending": 1, "outer_planes_before_relaxing": "AlO₂, Al at 0.9 Å, O₂ at 2.0 Å", "on_the_relaxed_bare_face": "each element's outermost atom lies at a depth of 0.0 Å for O and 0.3 Å for Al", "note": "The lattice lengths are the unstrained crystal's, and the bare levels the strained film's.", "hse06_gap_eV": 6.64, "r2scan_rvv10_gap_without_spin_orbit_coupling_eV": 5.57, "spin_orbit_coupling_included": false, "bare_ionisation_energy_eV": 8.01, "bare_electron_affinity_eV": 1.37}, "fit": "2 cells of Al₂O₃(100) on 1 of BaMoO₄(001), with [010] along [100], in 31.2 Å² and 116 atoms; the film is strained by −0.4% and −3.8% in the plane and +2.1% along its normal", "values": {"valence_offset_eV": 0.76, "conduction_offset_eV": 1.87, "work_of_separation_J_per_m2": 0.86, "shortest_distance_across_A": 2.02, "interface_dipole_eV": 0.78, "alignment": "staggered (type II), with the lower conduction edge in BaMoO₄ and the higher valence edge in Al₂O₃"}, "standard_errors": {}, "definitions": {"valence_offset_eV": "The film's valence edge less the substrate's.", "conduction_offset_eV": "The film's conduction edge less the substrate's.", "work_of_separation_J_per_m2": "The energy to part the interface into two relaxed slabs, with the film still strained.", "shortest_distance_across_A": "The shortest distance between an atom of the substrate and one of the film.", "interface_dipole_eV": "How far joining raises the film's levels against the substrate's, from where a common vacuum level puts them."}, "search": ["the learned potential PET-MAD, with D3's dispersion, relaxed 32 placings, and has a work of separation of 0.85 J/m² for this one", "BaMoO₄ ends, before relaxing and in one cell of its face, in O₂, BaMo at 1.0 Å, O₂ at 2.0 Å", "Al₂O₃ ends, before relaxing and in one cell of its face, in AlO₂, Al at 0.9 Å, O₂ at 2.0 Å"], "other_endings": [], "bonding": "shortest distance across 2.02 Å (Al–O, the film's atom first); contacts within 1.17 times their covalent radii and 0.7 Å of both atoms' shortest: Al–O 6.4 per nm² at 2.02–2.03 Å, O–Ba 6.4 per nm² at 2.74–3.04 Å", "structure": {"cell_A": [[5.588, 0.0, 0.0], [0.0, 5.588, 0.0], [0.0, 0.0, 56.0]], "symbols": "O O Ba Mo O O O O Ba Mo O O O O Ba Mo O O O O Ba Mo O O O O Ba Mo O O O O Ba Mo O O O O Al Al O O Al Al O O O O Al Al O O Al Al O O O O Al Al O O Al Al O O O O Al Al O O Al Al O O O O Al Al O O Al Al O O O O Al Al O O Al Al O O O O Al Al O O Al Al O O O O Al Al O O Al Al O O", "substrate_atoms": 36, "positions_from_the_learned_potential_A": [[1.22, 3.56, 7.61], [4.35, 2.03, 7.61], [2.79, 5.59, 8.54], [5.58, 2.79, 8.6], [4.81, 4.1, 9.55], [0.78, 1.48, 9.54], [3.49, 1.49, 10.71], [2.09, 4.09, 10.71], [5.59, 0.0, 11.69], [2.79, 2.79, 11.69], [1.5, 2.1, 12.68], [4.09, 3.49, 12.68], [4.09, 0.69, 13.85], [1.5, 4.9, 13.85], [0.0, 2.79, 14.84], [2.79, 0.0, 14.84], [2.1, 1.3, 15.84], [3.49, 4.29, 15.84], [0.69, 4.29, 17.01], [4.9, 1.3, 17.01], [2.79, 2.79, 18.0], [0.0, 0.0, 18.0], [4.29, 4.9, 18.99], [1.3, 0.69, 18.99], [1.3, 3.49, 20.16], [4.29, 2.1, 20.16], [2.83, 0.01, 21.16], [0.0, 2.78, 21.16], [5.09, 4.12, 22.22], [0.54, 1.4, 22.13], [3.05, 2.29, 22.65], [2.8, 4.87, 23.9], [0.12, 0.15, 24.5], [3.0, 3.11, 24.17], [1.59, 2.49, 25.04], [4.48, 2.63, 25.04], [4.43, 2.83, 48.39], [4.43, 5.29, 48.37], [0.24, 4.06, 48.12], [4.43, 1.27, 47.53], [0.24, 1.29, 46.47], [0.24, 4.03, 46.3], [4.43, 4.06, 45.28], [0.24, 1.2, 44.58], [4.43, 0.01, 44.48], [4.43, 2.54, 44.37], [0.24, 1.36, 42.6], [3.04, 3.91, 42.47], [4.43, 2.71, 42.42], [0.24, 5.44, 41.64], [4.43, 5.49, 40.61], [4.43, 2.58, 40.55], [0.24, 2.63, 39.52], [4.44, 5.36, 38.74], [0.24, 4.16, 38.69], [3.04, 1.13, 38.55], [4.43, 5.53, 36.78], [4.43, 2.49, 36.65], [0.24, 1.29, 36.6], [4.43, 4.02, 35.82], [0.24, 4.07, 34.79], [0.24, 1.16, 34.73], [4.43, 1.21, 33.7], [0.24, 3.94, 32.92], [4.44, 2.75, 32.87], [4.44, 5.3, 32.73], [0.24, 4.11, 30.96], [3.04, 1.09, 30.86], [4.43, 5.47, 30.79], [0.24, 2.61, 30.0], [4.44, 2.64, 28.96], [4.41, 5.36, 28.93], [3.04, 5.39, 27.86], [4.43, 2.61, 27.07], [3.04, 1.34, 26.99], [3.03, 3.89, 26.91], [1.64, 2.83, 48.39], [1.64, 5.29, 48.37], [3.04, 4.06, 48.12], [1.64, 1.27, 47.53], [3.04, 1.29, 46.47], [3.04, 4.03, 46.3], [1.64, 4.06, 45.28], [3.04, 1.2, 44.58], [1.64, 0.01, 44.48], [1.64, 2.54, 44.37], [3.04, 1.36, 42.6], [0.24, 3.91, 42.47], [1.64, 2.71, 42.42], [3.04, 5.44, 41.64], [1.64, 5.49, 40.61], [1.64, 2.58, 40.55], [3.04, 2.63, 39.52], [1.64, 5.36, 38.74], [3.04, 4.16, 38.69], [0.24, 1.13, 38.55], [1.64, 5.53, 36.78], [1.64, 2.49, 36.65], [3.04, 1.29, 36.6], [1.64, 4.02, 35.82], [3.04, 4.07, 34.79], [3.04, 1.16, 34.73], [1.64, 1.21, 33.7], [3.04, 3.94, 32.92], [1.64, 2.75, 32.87], [1.64, 5.3, 32.73], [3.04, 4.11, 30.97], [0.24, 1.08, 30.85], [1.65, 5.47, 30.79], [3.04, 2.61, 29.99], [1.63, 2.64, 28.96], [1.66, 5.36, 28.93], [0.24, 5.38, 27.95], [1.63, 2.6, 27.07], [0.23, 1.3, 26.99], [0.25, 3.91, 26.95]], "relaxed_positions_A": [[1.22, 3.56, 7.61], [4.35, 2.03, 7.61], [2.79, 5.59, 8.54], [5.58, 2.79, 8.6], [4.81, 4.1, 9.55], [0.78, 1.48, 9.54], [3.49, 1.49, 10.71], [2.09, 4.09, 10.71], [5.59, 0.0, 11.69], [2.79, 2.79, 11.69], [1.5, 2.1, 12.68], [4.09, 3.49, 12.68], [4.09, 0.69, 13.85], [1.5, 4.9, 13.85], [0.0, 2.79, 14.84], [2.79, 0.0, 14.84], [2.1, 1.3, 15.84], [3.49, 4.29, 15.84], [0.69, 4.29, 17.01], [4.9, 1.3, 17.01], [2.79, 2.79, 18.0], [0.0, 0.0, 18.0], [4.29, 4.9, 18.99], [1.3, 0.69, 18.99], [1.3, 3.49, 20.16], [4.29, 2.1, 20.16], [2.83, 0.01, 21.18], [0.0, 2.78, 21.16], [5.09, 4.13, 22.22], [0.55, 1.41, 22.13], [3.06, 2.28, 22.65], [2.79, 4.87, 23.88], [0.13, 0.14, 24.51], [3.0, 3.11, 24.17], [1.59, 2.49, 25.04], [4.48, 2.63, 25.04], [4.43, 2.83, 48.41], [4.43, 5.29, 48.38], [0.24, 4.06, 48.14], [4.43, 1.27, 47.54], [0.24, 1.29, 46.48], [0.24, 4.03, 46.31], [4.43, 4.06, 45.3], [0.24, 1.2, 44.59], [4.43, 0.01, 44.49], [4.43, 2.54, 44.38], [0.24, 1.36, 42.62], [3.03, 3.91, 42.48], [4.43, 2.71, 42.43], [0.24, 5.44, 41.65], [4.43, 5.49, 40.62], [4.43, 2.58, 40.56], [0.24, 2.63, 39.53], [4.43, 5.36, 38.75], [0.24, 4.16, 38.7], [3.04, 1.13, 38.57], [4.43, 5.53, 36.8], [4.43, 2.49, 36.66], [0.24, 1.29, 36.61], [4.43, 4.02, 35.83], [0.24, 4.07, 34.8], [0.24, 1.16, 34.74], [4.43, 1.21, 33.71], [0.24, 3.94, 32.93], [4.43, 2.75, 32.88], [4.43, 5.3, 32.75], [0.24, 4.12, 30.96], [3.04, 1.08, 30.85], [4.43, 5.47, 30.8], [0.24, 2.61, 29.99], [4.44, 2.64, 28.95], [4.41, 5.36, 28.93], [3.03, 5.39, 27.86], [4.43, 2.62, 27.07], [3.04, 1.34, 27.0], [3.03, 3.89, 26.9], [1.64, 2.83, 48.41], [1.64, 5.29, 48.38], [3.03, 4.06, 48.14], [1.64, 1.27, 47.54], [3.04, 1.29, 46.48], [3.03, 4.03, 46.31], [1.64, 4.06, 45.3], [3.03, 1.2, 44.59], [1.64, 0.01, 44.49], [1.64, 2.54, 44.38], [3.03, 1.36, 42.62], [0.24, 3.91, 42.48], [1.64, 2.71, 42.43], [3.04, 5.44, 41.65], [1.64, 5.49, 40.62], [1.64, 2.58, 40.56], [3.03, 2.63, 39.53], [1.64, 5.36, 38.75], [3.04, 4.16, 38.7], [0.24, 1.13, 38.57], [1.64, 5.53, 36.8], [1.64, 2.49, 36.66], [3.03, 1.29, 36.61], [1.64, 4.02, 35.83], [3.04, 4.07, 34.8], [3.03, 1.16, 34.74], [1.64, 1.21, 33.71], [3.04, 3.94, 32.93], [1.64, 2.75, 32.88], [1.64, 5.3, 32.75], [3.04, 4.11, 30.96], [0.24, 1.07, 30.83], [1.64, 5.47, 30.8], [3.04, 2.61, 29.98], [1.63, 2.64, 28.95], [1.66, 5.36, 28.93], [0.24, 5.38, 27.95], [1.64, 2.6, 27.07], [0.23, 1.3, 26.99], [0.25, 3.91, 26.95]], "largest_force_eV_per_A": 0.079}, "run_times": ["structure search with the learned potential PET-MAD and D3 (116 atoms): 251 s on 16 vCPUs (Intel Xeon).", "r²SCAN+rVV10 potentials and edges of a bulk crystal in our DFT code, 2 runs (10 to 12 atoms): 5 to 6 s each on 16 vCPUs (AMD EPYC, Intel Xeon).", "HSE06 band edges of a bulk crystal in our DFT code, 2 runs (10 to 12 atoms): 9 to 27 s each on 16 vCPUs (AMD EPYC, Intel Xeon).", "r²SCAN+rVV10 relaxation of a slab in our DFT code, 3 runs (36 to 116 atoms): 64 to 107 s each on 16 vCPUs (AMD EPYC, Intel Xeon).", "r²SCAN+rVV10 single point of a slab in our DFT code, 3 runs (36 to 116 atoms): 13 to 144 s each on 16 vCPUs (AMD EPYC, Intel Xeon)."]}